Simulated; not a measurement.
{"material": "amorphous Al₆₄Si₃₆ oxynitride with 9% N", "family": "silicate, aluminate and oxynitride glasses", "design": {"Al": 64, "Mg": 0, "Sr": 0, "La": 0, "Y": 0, "Sc": 0, "Ta": 0, "Ti": 0, "nitrogen": 9}, "nominal_atomic_percent": {"Al": 24.54, "Si": 13.81, "O": 56.1, "N": 5.55}, "method": "One small cell of this glass, which a learned potential quenched from the melt. r²SCAN in the DFT code relaxed the atoms without spin, in a cell whose volume the potential had set, and HSE06 was run on the result. A gap lies between a cell's highest filled and lowest empty levels at Γ, so tail and defect states count. The formation energy is from the elements' crystals and O₂ and N₂ molecules, with no correction. The quench is many orders of magnitude faster than any real melt's, and the glass has no hydrogen or pores, so a deposited film may be denser or lighter. This composition may crystallise, unmix or lose nitrogen when it is really melted.", "check_against_measurements": "None of these values has been checked against measurements.", "atoms_in_the_cell": {"Al": 20, "N": 4, "O": 46, "Si": 11}, "shows_crystalline_order": false, "formation_energy_ev_per_atom": -2.861, "r2scan_gap_ev": 4.025, "hse06_gap_ev": 4.995, "relaxation": {"converged": true, "steps": 4, "energy_change_ev": -0.062, "largest_force_left_ev_per_angstrom": 0.055}, "structure_from_the_learned_potential": {"cubic_cell_side_angstrom": 10.012, "positions_angstrom": {"Al": [[7.305, 4.166, 7.444], [8.294, 6.978, 4.671], [0.639, 9.146, 8.763], [9.31, 4.577, 9.848], [8.89, 2.745, 4.752], [2.132, 0.33, 4.084], [3.528, 7.723, 9.802], [4.78, 3.877, 8.146], [0.566, 9.876, 1.978], [1.425, 2.087, 9.636], [4.696, 8.981, 2.68], [1.712, 4.542, 7.8], [0.909, 7.559, 3.299], [6.652, 1.724, 5.573], [2.423, 4.909, 4.595], [2.588, 2.874, 2.459], [7.801, 9.98, 3.285], [3.627, 6.076, 2.62], [8.927, 1.255, 0.387], [1.108, 6.727, 0.294]], "N": [[6.499, 2.962, 8.694], [4.032, 1.608, 1.834], [5.279, 1.95, 4.393], [2.978, 6.272, 0.81]], "O": [[6.111, 0.108, 2.64], [5.357, 0.684, 9.507], [1.434, 2.69, 7.867], [3.536, 9.445, 3.807], [7.907, 0.687, 9.18], [2.196, 3.343, 0.658], [0.772, 9.229, 3.82], [2.809, 0.994, 9.481], [4.084, 9.029, 0.945], [4.332, 2.934, 6.731], [3.745, 4.353, 2.143], [5.797, 5.21, 7.415], [1.918, 8.061, 9.233], [7.938, 1.278, 4.436], [7.654, 3.206, 6.028], [9.66, 6.331, 3.679], [6.371, 0.825, 7.003], [0.768, 8.072, 1.596], [6.502, 2.56, 1.689], [0.786, 5.345, 9.067], [0.484, 0.386, 0.11], [8.855, 3.82, 3.397], [9.483, 7.789, 8.814], [8.867, 0.459, 1.969], [1.333, 4.273, 3.179], [5.019, 7.249, 3.072], [2.274, 6.57, 3.667], [6.894, 5.937, 4.565], [8.508, 5.255, 8.136], [9.706, 2.797, 9.993], [3.23, 4.535, 8.706], [7.672, 4.578, 0.506], [7.948, 8.439, 3.897], [5.193, 7.348, 5.935], [0.782, 0.202, 7.398], [5.0, 4.265, 0.067], [0.289, 2.172, 5.549], [7.066, 7.434, 7.888], [1.534, 1.299, 2.664], [4.231, 5.359, 4.442], [9.041, 7.013, 6.236], [2.959, 3.14, 4.308], [9.963, 5.471, 1.299], [1.81, 4.981, 6.177], [4.58, 7.363, 8.522], [2.621, 1.157, 5.73]], "Si": [[5.457, 1.703, 2.688], [1.222, 1.546, 6.67], [5.628, 6.892, 7.447], [3.357, 4.591, 0.473], [3.903, 2.335, 5.315], [8.605, 6.923, 7.762], [9.894, 4.898, 2.847], [4.036, 0.667, 0.424], [6.463, 3.572, 0.384], [5.391, 6.468, 4.566], [6.541, 1.21, 8.543]]}}, "structure_relaxed_by_dft": {"cubic_cell_side_angstrom": 10.012, "positions_angstrom": {"Al": [[7.308, 4.174, 7.449], [8.289, 6.964, 4.66], [0.645, 9.145, 8.746], [9.306, 4.588, 9.862], [8.881, 2.747, 4.744], [2.139, 0.303, 4.098], [3.533, 7.725, 9.796], [4.779, 3.882, 8.158], [0.578, 9.866, 1.995], [1.422, 2.089, 9.627], [4.698, 8.981, 2.677], [1.707, 4.558, 7.789], [0.916, 7.559, 3.322], [6.657, 1.72, 5.583], [2.423, 4.909, 4.597], [2.592, 2.873, 2.465], [7.806, 9.967, 3.277], [3.635, 6.075, 2.621], [8.929, 1.238, 0.384], [1.131, 6.722, 0.313]], "N": [[6.508, 2.963, 8.7], [4.032, 1.623, 1.834], [5.281, 1.95, 4.406], [2.997, 6.273, 0.81]], "O": [[6.11, 0.121, 2.645], [5.354, 0.695, 9.507], [1.408, 2.699, 7.863], [3.544, 9.433, 3.807], [7.903, 0.676, 9.18], [2.204, 3.343, 0.66], [0.77, 9.228, 3.827], [2.814, 1.013, 9.47], [4.059, 9.048, 0.943], [4.323, 2.938, 6.74], [3.744, 4.358, 2.139], [5.798, 5.213, 7.423], [1.918, 8.057, 9.232], [7.932, 1.273, 4.432], [7.653, 3.209, 6.029], [9.672, 6.321, 3.689], [6.377, 0.807, 7.001], [0.786, 8.061, 1.612], [6.508, 2.562, 1.691], [0.788, 5.346, 9.078], [0.494, 0.381, 0.112], [8.838, 3.821, 3.388], [9.475, 7.801, 8.787], [8.882, 0.455, 1.975], [1.325, 4.259, 3.186], [5.023, 7.25, 3.073], [2.282, 6.568, 3.659], [6.894, 5.926, 4.571], [8.51, 5.264, 8.143], [9.697, 2.795, 9.986], [3.224, 4.53, 8.699], [7.664, 4.589, 0.527], [7.924, 8.424, 3.89], [5.19, 7.345, 5.923], [0.772, 0.199, 7.377], [5.003, 4.265, 0.074], [0.282, 2.176, 5.542], [7.066, 7.45, 7.854], [1.548, 1.284, 2.68], [4.233, 5.357, 4.436], [9.047, 7.008, 6.219], [2.96, 3.136, 4.315], [9.964, 5.464, 1.314], [1.778, 4.997, 6.17], [4.574, 7.365, 8.511], [2.623, 1.155, 5.729]], "Si": [[5.453, 1.706, 2.695], [1.219, 1.554, 6.663], [5.618, 6.903, 7.43], [3.361, 4.587, 0.47], [3.907, 2.332, 5.324], [8.599, 6.931, 7.74], [9.893, 4.895, 2.855], [4.032, 0.691, 0.424], [6.466, 3.577, 0.39], [5.393, 6.458, 4.567], [6.539, 1.209, 8.538]]}}, "run_times": ["a learned potential's quench at 7 K/ps in LAMMPS, 4 melts to a run, 4 runs (399 atoms): 3,875 to 6,400 s each on 4 vCPUs (AMD EPYC).", "a learned potential's quench of 6 small cells in LAMMPS (81 atoms): 219 s on 4 vCPUs (AMD EPYC).", "r²SCAN relaxation, 6 runs (78 to 81 atoms): 11 to 35 s each on 16 vCPUs (AMD EPYC).", "r²SCAN single point, 6 runs (78 to 81 atoms): 5 to 18 s each on 16 vCPUs (AMD EPYC, Intel Xeon).", "HSE06 single point, 6 runs (78 to 81 atoms): 21 to 51 s each on 16 vCPUs (Intel Xeon)."]}